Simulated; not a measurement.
{"series": "Pairs of a vacancy of O with a defect on a site of Zr in polar Hf0.5Zr0.5O2 with its cations ordered, at the charge 0", "what_changes": "the partner", "about": "These values are gathered from the members' own records, and the series may have further members that aren't given here. A pair of members is compared in the methods that have both. The methods disagree on it if two put it in opposite orders, each by more than any stated margin, and it's otherwise too close to tell if one is within that margin. Signs are counted likewise. A percentage is null where the mean size is within the margin. Agreement between methods doesn't show that they're right.", "quantities": [{"quantity": "the relaxation volume, in Å³", "methods_and_checks": ["Plane-wave PAW DFT, from supercells' stresses, with each method on its own lattice. Against measurements, and as a share of their mean size, HSE06 missed the volumes of 12 dopants in Si, Ge, GaAs and diamond by 20% on average, the pressure shifts of 16 levels in Si, Ge, GaAs and InP by 19%, and the traceless dipoles of 6 defects in Si and diamond by 26%, with every clear sign right. Most of those levels' shifts are largely the band's own. No other host was checked, and so no oxide or nitride."], "members": [{"member": "Al on a site of Zr", "HSE06": -7.1, "DD-r²SCAN": -7.5, "r²SCAN": -7.6}, {"member": "La on a site of Zr", "HSE06": 8.4, "DD-r²SCAN": 8.2, "r²SCAN": 8.1}, {"member": "Y on a site of Zr", "HSE06": 3.8, "DD-r²SCAN": 3.7, "r²SCAN": 3.7}], "agreement": {"margin": 0.7, "all methods": {"on_each_member's_sign": {"agree": 3, "disagree": 0}, "on_each_pair's_order": {"agree": 3, "disagree": 0}}, "DD-r²SCAN against HSE06": {"on_each_member's_sign": {"agree": 3, "disagree": 0}, "on_each_pair's_order": {"agree": 3, "disagree": 0}, "mean_difference": -0.233, "mean_absolute_difference_as_percent_of_the_mean_size": 3.6, "mean_absolute_difference_in_changes_between_members_as_percent_of_their_mean_size": 1.9}, "r²SCAN against HSE06": {"on_each_member's_sign": {"agree": 3, "disagree": 0}, "on_each_pair's_order": {"agree": 3, "disagree": 0}, "mean_difference": -0.3, "mean_absolute_difference_as_percent_of_the_mean_size": 4.7, "mean_absolute_difference_in_changes_between_members_as_percent_of_their_mean_size": 2.6}}}]}